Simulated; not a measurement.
{"reaction": "Si(CH3)4 + HCl → SiCl(CH3)3 + CH4", "what": "Protolysis in the gas: the Cl of HCl takes the place of CH3 on Si, and that leaves with its H.", "about": "One reaction of two uncharged molecules in the gas. The first is a precursor for atomic layer or chemical vapour deposition, a fragment of one or the product of its earlier exchanges, and the other a co-reactant, etchant, by-product or radical that it may meet. Such reactions run where doses overlap, and are only analogues of those on a surface. The reaction was listed by rule, so the same pair may react faster in another way, and its molecules may never have been made. Each is taken as a monomer, though some, such as BH3 and many of Al's, dimerise. Formulas show which atoms are joined, and no multiple bonds.", "method": {"program": "PySCF 2.15.1, in Gaussian basis sets with density fitting. Elements beyond Kr have scalar-relativistic core potentials, and lighter ones no relativity.", "search": "The learned potential OrbMol-v2 searched each molecule's shapes, conformers and spins. It sought the path from random guesses with the bonds half made, and by drawing the free molecules together, and followed each saddle down on both sides. Isomers of one complex are taken to interconvert freely.", "structures": "The lowest few forms of each molecule and the lowest path's saddles were relaxed in ωB97X-D3(BJ), in def2-TZVP with def2-SVP on C and H. So were that path's intermediates, and the reactants' complex and the deepest one where the potential binds them by over 34 kJ/mol, in one whole spin. That functional also gave the harmonic vibrations (by finite differences), the dipoles, the Mayer bond orders and the Hirshfeld charges, whose free atoms are spherical, spin-restricted Hartree–Fock ones.", "energies": "Single points on those structures in def2-TZVPD, with no counterpoise correction. ωB97M-V is the main method, and each molecule has the spin that is lowest in it. Open shells are unrestricted, and so is a singlet saddle, pair's complex or molecule with a partly filled d shell, where ωB97X-D3(BJ) finds that lower. Those states were tested for stability only in that functional, from which the others start. The d⁰ molecules of Cr, Ru and Os were tested too, unless a doubt says otherwise, but are taken as open shells only where all four functionals prefer that by 8 kJ/mol or more, since exact exchange favours it. Other singlet molecules are restricted and untested. r²SCAN has no exact exchange, and usually puts barriers too low. Spin–orbit coupling is left out, but for the levels of free O, OH and halogen atoms, which are from separate first-order PBE0 runs in our DFT code.", "CCSD(T)": "On restricted Hartree–Fock orbitals with a frozen core, in def2-TZVPP, plus MP2's change on going to def2-QZVPP. It isn't extrapolated to a complete basis. Transition metals' outer s and p shells, and the d shells of Ga to Br and In to I, are correlated in these valence bases with no counterpoise correction, which overbinds their saddles and complexes (by up to 26 kJ/mol, or 39%, in a few tests in MP2).", "thermal_terms": "Ideal gases at 1 bar, of rigid rotors with unscaled harmonic vibrations, each in one conformer. The entropy of modes under about 100 cm⁻¹ is damped by Grimme's formula. All the methods share these terms.", "rates": "Transition-state theory from the free reactants over each saddle, with Eckart's tunnelling. That is in series with their meeting, as hard spheres 5 Å across, and with the products' parting, by detailed balance with such a meeting (or for a single product, with its falling apart at kT/h). They're forward rates, in the limit of high pressure, with any complex in a steady state. An error of 10 kJ/mol changes one eightfold at 300 °C. The shared entropies' error can be tenfold too, and isn't in the spread."}, "known_errors": ["Against measurements on small molecules, ωB97M-V missed three of our five marks. Its reaction enthalpies are off by 7 kJ/mol on average (8%) in 27 cases with no transition metal, which passed, and by 20 (24%) in 14 with one, which missed. Its 16 rates of abstraction are off threefold on average, which passed. Its 12 other rates are off twentyfold, and their changes between like cases by 106%, which missed. The worst are its only two of transition metals: Ti(NMe2)4 with NH3 is ten million times too slow, for no known reason, and Fe(CO)4 with H2, which changes spin, 20,000 times too fast. Its 20 activation energies are off by 7 kJ/mol (42%), which missed. In that order CCSD(T), which lacks that Ti case, is off by 6%, 16%, elevenfold, eightfold and 21%. Four more cases have no calculated rate. Nearly all the rates are of silanes and germanes, and none is of Mo, W, Ru, Rh or Ir, nor of an exchange between centres, a silylation, an addition to an oxo or a transfer of O.", "In 47 random cases with a rate, most of them small, a separate search from other random starts gave one over ten times higher in 1 (2%), by 300,000 times, and over ten times lower in 2.", "DFT refines only the potential's lowest saddle for a stage, unless that fails. "], "molecules": {"Si(CH3)4": {"spin": "singlet", "reacting_bonds": ["Si–C 1.88 Å, order 1.12"], "charges_e": ["Si +0.39"], "dipole_D": 0.0, "symmetry_number": 12}, "HCl": {"spin": "singlet", "reacting_bonds": ["H–Cl 1.28 Å, order 0.99"], "dipole_D": 1.26, "symmetry_number": 1}, "SiCl(CH3)3": {"spin": "singlet", "reacting_bonds": ["Si–Cl 2.08 Å, order 1.09"], "charges_e": ["Si +0.39"], "dipole_D": 2.32, "symmetry_number": 3}, "CH4": {"spin": "singlet", "reacting_bonds": ["H–C 1.10 Å, order 1.00"], "dipole_D": 0.0, "symmetry_number": 12}}, "reaction_enthalpy_at_298_K_kJ_mol": {"ωB97M-V": -114.0, "PW6B95-D3(BJ)": -117.9, "PBE0-D3(BJ)": -113.4, "r²SCAN-D4": -117.5, "CCSD(T)": -111.7, "range": "6.2 kJ/mol, 5% of their mean size", "signs": "agree"}, "of_which_zero_point_kJ_mol": 8.0, "reaction_entropy_at_298_K_J_mol_K": 7.2, "ωB97M-V_reaction_free_energy_at_1_bar_kJ_mol": {"100 °C": -116.7, "200 °C": -117.1, "300 °C": -117.3, "400 °C": -117.4}, "paths": [{"whole_spin": "singlet", "tries": 128, "path": "The lowest found. A lower one may exist.", "stages": [{"imaginary_mode_cm-1": "312i", "enthalpy_over_the_free_reactants_at_298_K_kJ_mol": {"ωB97M-V": 147.1, "PW6B95-D3(BJ)": 143.2, "PBE0-D3(BJ)": 137.8, "r²SCAN-D4": 134.4, "CCSD(T)": 160.0, "range": "25.6 kJ/mol, 18% of their mean size", "signs": "agree"}, "of_which_zero_point_kJ_mol": 9.3, "entropy_at_298_K_J_mol_K": -131.4, "parting": ["Si–C 2.21 Å, order 0.52", "H–Cl 1.84 Å, order 0.30"], "forming": ["Si–Cl 2.80 Å, order 0.33", "H–C 1.21 Å, order 0.57"], "other_bonds_between_the_two": ["Si–H 1.85 Å, order 0.17"], "charge_on_the_first_reactants_atoms_e": 0.36, "structure_Å": "C 0.00 0.00 0.00; H -0.55 0.95 -0.02; H 0.37 -0.21 1.02; H -0.71 -0.79 -0.28; Si 1.42 0.04 -1.19; C 2.18 1.60 -1.83; H 3.12 1.81 -1.29; H 2.41 1.51 -2.90; H 1.49 2.45 -1.73; C 2.80 -0.95 -0.41; H 3.68 -1.07 -1.06; H 3.13 -0.38 0.48; H 2.48 -1.94 -0.06; C 1.24 -1.51 -2.76; H 2.30 -1.41 -3.04; H 0.67 -1.77 -3.67; H 1.08 -2.30 -2.02; Cl -0.64 0.88 -2.91; H 0.55 -0.52 -2.72"}]}], "rates": {"°C": [100, 200, 300, 400], "log10_rate_constant_cm3_per_molecule_and_s": {"ωB97M-V": [-33.9, -29.4, -26.4, -24.3], "PW6B95-D3(BJ)": [-33.3, -28.9, -26.1, -24.0], "PBE0-D3(BJ)": [-32.6, -28.3, -25.6, -23.6], "r²SCAN-D4": [-32.1, -28.0, -25.3, -23.4], "CCSD(T)": [-35.7, -30.8, -27.6, -25.3], "range": [3.6, 2.8, 2.3, 1.9]}, "ωB97M-V_log10_chance_per_collision": [-24.5, -20.1, -17.2, -15.1], "ωB97M-V_limited_at_300_°C_by": "a saddle", "ωB97M-V_tunnelling_factor_at_the_highest_saddle": [1.1, 1.0, 1.0, 1.0]}, "run_times": ["search over shapes, conformers and spins, with the learned potential OrbMol-v2, 4 runs (2 to 17 atoms): 9 to 30 s each on 4 vCPUs (AMD EPYC, Intel Xeon).", "ωB97X-D3(BJ) relaxations and vibrations, and single points in four functionals, in PySCF, 2 runs (14 to 17 atoms): 279 to 282 s each on 8 vCPUs (AMD EPYC, Intel Xeon).", "ωB97X-D3(BJ) relaxations and vibrations, and single points in four functionals, in PySCF, 2 runs (2 to 5 atoms): 8 to 15 s each on 4 vCPUs (AMD EPYC).", "search for a reaction's path, with the learned potential OrbMol-v2, 2 runs (19 atoms): 460 to 541 s each on 16 vCPUs (AMD EPYC).", "ωB97X-D3(BJ) saddle search and vibrations, and single points in four functionals, in PySCF (19 atoms): 755 s on 8 vCPUs (Intel Xeon).", "CCSD(T) in a triple-zeta basis, and MP2 in that and a quadruple-zeta one, in PySCF, 3 runs (14 to 19 atoms): 504 to 2,154 s each on 16 vCPUs (AMD EPYC).", "CCSD(T) in a triple-zeta basis, and MP2 in that and a quadruple-zeta one, in PySCF, 2 runs (2 to 5 atoms): 4 to 7 s each on 4 vCPUs (AMD EPYC)."]}